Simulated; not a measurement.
{"formula": "Ti6MnFe5", "space_group": "Immm", "property": "magnetic ground state among collinear orders", "method": {"name": "r²SCAN", "program": "dft", "known_error": "On metals of V to Ni other than oxides and halides in our tests, it told rightly whether a magnet has a net moment or is an antiferromagnet in 82 of 96, made strong magnets' net moments 14% too large on average, and gave moments to 13 of 22 that have no magnetic order. Its competing phases and elements may have used any of our builds. Put on one zero, their energies agreed within 0.13 meV per atom in nine of ten, but about one magnetic run in fifty ended in another state."}, "structure": {"cell": {"a": 4.158, "b": 5.881, "c": 12.475}, "sites": [["Ti", "4g", 0, 0.2485, 0], ["Ti", "8l", 0, 0.2508, 0.334], ["Mn", "2b", 0, 0.5, 0.5], ["Fe", "2c", 0.5, 0.5, 0], ["Fe", "4i", 0, 0, 0.1678], ["Fe", "4j", 0.5, 0, 0.3332]], "relaxed_in": "r²SCAN", "starting_structure": "a guess, made by putting other elements into a known structure and scaling its cell"}, "values": {"magnetic_order": "none", "kind_of_order_is_decided_in_this_method": true, "net_moment_μB_per_formula_unit": 0.0}, "ground_state": {"method": "r²SCAN", "program": "dft", "energy_above_hull_meV_per_atom": 0}, "notes_on_the_results": {"notes": ["This is the lowest state found from 16 collinear starts. With the two compared states relaxed and with the full k-points, this state lies 46 meV per Mn or Fe atom below the state whose large Mn and Fe spins are parallel."]}}